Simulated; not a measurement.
{"material": "Pbcn CaNb₂O₆(010) on R-3 ZnPtF₆(01-12)", "family": "junctions of semiconductors and insulators", "design": {"substrate": "ZnPtF6", "film": "CaNb2O6", "fit": 1}, "method": "One abrupt interface between two stoichiometric slabs in vacuum, at 0 K, with the film strained to the substrate. Indices are on the axes of each space group's standard setting. Each crystal was relaxed beforehand in r²SCAN+rVV10 in VASP. The learned potential PET-MAD ranked its faces and endings, and with D3 chose the arrangement, and but for magnetic metals and some other magnets set the film's thinning and inner displacements and each slab's far face, which DFT holds as they are. r²SCAN+rVV10 in our DFT code (PAW, 480 eV, dipole correction) relaxed up to 6 Å on each side of the interface, and the same atoms of each slab alone, for up to three pairs of endings. The values are those of the pair with the highest work of separation less the cost of its two cuts, which is the potential's less what the bare slabs gain in DFT. Band edges are those of the unstrained bulk crystals in HSE06, plus any spin–orbit shift from r²SCAN in VASP, lined up by the atoms' potentials in each slab's middle, and followed to the interface along any field there.", "check_against_measurements": {"summary": "The valence offsets were compared with published measurements on 103 pairs, whatever face was measured, and the conduction offsets on 40, many of them derived from measured gaps. They were 0.91 and 0.93 eV off (root mean square). Half of the valence offsets were within 0.38 eV, but 19 missed by over 1 eV, and the worst by 3.9 eV. Sorted afterwards, those with a face that is said to be made neutral by a partly filled plane, or with a warning of a field, did no better than predicting no change, and those with a gap of over 6 eV were about 1.2 eV off. The work and the dipole are unchecked. About a fifth of the library was added after this comparison: most of its magnets, ordered alloys and semimetals, every crystal of over 24 atoms, and those with Pr, Nd or a noble gas.", "properties": {"valence offset": {"bar": "missed, with a mean error in a change of 0.92 eV, against a bar of 0.35 and 1.76 for predicting no change", "least_change_taken_as_resolved": "0.95 eV"}, "conduction offset": {"bar": "missed, with a mean error in a change of 0.70 eV, against a bar of 0.35 and 1.42 for predicting no change", "least_change_taken_as_resolved": "0.95 eV"}}}, "known_limit": "Our DFT code often warns that a k-mesh, which is shifted off Γ, lacks the crystal's symmetry. For 107 bulk crystals with that warning, the HSE06 gaps were within 0.1 eV of VASP's. Its effect on the slabs is untested.", "warnings": ["Only those faces of CaNb₂O₆ that have small cells were tried, so it may have one of lower energy.", "Nothing tests how far the two crystals would react in time, or whether this interface could be grown. Other faces, endings or oxygen contents can give very different values."], "caution": "Some of these results are doubtful; see the notes after them.", "substrate": {"formula": "ZnPtF6", "space_group": "R-3", "lattice_lengths_A": [4.885, 4.885, 13.763], "face": "(01-12)", "cells_in_the_ending": 1, "outer_planes_before_relaxing": "F, F₂ at 1.2 Å, ZnPt at 1.8 Å, F₂ at 2.4 Å (the cut goes through a plane of F₂, and leaves it partly filled, with F)", "on_the_relaxed_bare_face": "each element's outermost atom lies at a depth of 0.0 Å for F, 1.7 Å for Pt and 1.9 Å for Zn", "hse06_gap_eV": 4.27, "r2scan_rvv10_gap_without_spin_orbit_coupling_eV": 2.73, "spin_orbit_coupling_included": true, "bare_ionisation_energy_eV": 10.17, "bare_electron_affinity_eV": 5.9}, "film": {"formula": "CaNb2O6", "space_group": "Pbcn", "lattice_lengths_A": [14.981, 5.737, 5.206], "face": "(010)", "cells_in_the_ending": 1, "outer_planes_before_relaxing": "O₄, Nb₂O₂ at 0.5 Å, Ca₂ at 1.0 Å, Nb₂O₂ at 1.5 Å", "on_the_relaxed_bare_face": "each element's outermost atom lies at a depth of 0.0 Å for O, 1.0 Å for Nb and 1.1 Å for Ca", "note": "The lattice lengths are the unstrained crystal's, and the bare levels the strained film's.", "hse06_gap_eV": 5.28, "r2scan_rvv10_gap_without_spin_orbit_coupling_eV": 4.18, "spin_orbit_coupling_included": true, "bare_ionisation_energy_eV": 8.64, "bare_electron_affinity_eV": 3.35}, "fit": "1 cell of CaNb₂O₆(010) on 3 of ZnPtF₆(01-12), with [001] along [01-1-1], in 78.9 Å² and 246 atoms; the film is strained by +3.4% and −2.2% in the plane and −0.1% along its normal", "values": {"valence_offset_eV": 0.2, "conduction_offset_eV": 1.22, "work_of_separation_J_per_m2": 0.94, "shortest_distance_across_A": 1.95, "interface_dipole_eV": -1.33, "alignment": "staggered (type II), with the lower conduction edge in ZnPtF₆ and the higher valence edge in CaNb₂O₆"}, "standard_errors": {}, "definitions": {"valence_offset_eV": "The film's valence edge less the substrate's.", "conduction_offset_eV": "The film's conduction edge less the substrate's.", "work_of_separation_J_per_m2": "The energy to part the interface into two relaxed slabs, with the film still strained.", "shortest_distance_across_A": "The shortest distance between an atom of the substrate and one of the film.", "interface_dipole_eV": "How far joining raises the film's levels against the substrate's, from where a common vacuum level puts them."}, "search": ["the learned potential PET-MAD, with D3's dispersion, relaxed 32 placings, and has a work of separation of 0.91 J/m² for this one", "ZnPtF₆ ends, before relaxing and in one cell of its face, in F, F₂ at 1.2 Å, ZnPt at 1.8 Å, F₂ at 2.4 Å (the cut goes through a plane of F₂, and leaves it partly filled, with F)", "CaNb₂O₆ ends, before relaxing and in one cell of its face, in O₄, Nb₂O₂ at 0.5 Å, Ca₂ at 1.0 Å, Nb₂O₂ at 1.5 Å"], "other_endings": [], "bonding": "shortest distance across 1.95 Å (O–Zn, the film's atom first); contacts within 1.17 times their covalent radii and 0.7 Å of both atoms' shortest: O–Zn 3.8 per nm² at 1.95–2.02 Å, Nb–F 5.1 per nm² at 2.30–2.33 Å, Ca–F 3.8 per nm² at 2.37–2.48 Å", "structure": {"cell_A": [[0.0, 5.385, 0.0], [-14.654, 0.0, 0.0], [0.0, 0.0, 51.2]], "symbols": "F F F Zn Pt F F F F F F Zn Pt F F F F F F Zn Pt F F F F F F Zn Pt F F F F F F Zn Pt F F F F F F Zn Pt F F F F F F Zn Pt F F F F F F Zn Pt F F F F F F Zn Pt F F F F F F Zn Pt F F F F F F Zn Pt F F F F F F Zn Pt F F F F F F Zn Pt F F F F F F Zn Pt F F F F F F Zn Pt F F F O O O O O O Nb Nb Ca Ca Nb Nb O O O O O O O O O O O O Nb Nb Ca Ca Nb Nb O O O O O O O O O O O O Nb Nb Ca Ca Nb Nb O O O O O O O O O O O O Nb Nb Ca Ca Nb Nb O O O O O O O O O O O O Nb Nb Ca Ca Nb Nb O O O O O O O O O O O O Nb Nb Ca Ca Nb Nb O O O O O O O O O O O O Nb Nb Ca Ca Nb Nb O O O O O O", "substrate_atoms": 120, "positions_from_the_learned_potential_A": [[-6.6, 4.91, 6.74], [-8.9, 0.3, 7.91], [-8.19, 3.0, 7.89], [-9.69, 1.94, 8.65], [-7.33, 4.66, 8.46], [-6.49, 0.95, 9.02], [-5.76, 3.64, 8.99], [-8.09, 4.38, 10.28], [-8.92, 1.69, 10.43], [-6.44, 2.42, 11.56], [-5.68, 5.15, 11.58], [-7.34, 4.13, 12.13], [-9.76, 1.43, 12.18], [-8.97, 3.12, 12.74], [-8.18, 0.46, 12.75], [-5.68, 1.19, 13.93], [-6.54, 3.89, 14.0], [-8.92, 4.62, 15.17], [-8.12, 1.96, 15.19], [-9.77, 0.95, 15.76], [-7.33, 3.65, 15.76], [-6.53, 5.33, 16.34], [-5.74, 2.68, 16.36], [-8.12, 3.4, 17.53], [-8.98, 0.72, 17.6], [-6.47, 1.45, 18.78], [-5.68, 4.18, 18.79], [-7.33, 3.18, 19.32], [-9.77, 0.48, 19.37], [-8.97, 2.16, 19.92], [-8.18, 4.9, 19.95], [-5.68, 0.26, 21.15], [-6.62, 2.92, 21.19], [-9.17, 3.7, 22.17], [-8.37, 1.09, 22.35], [-9.82, 5.32, 23.12], [-7.62, 2.79, 22.84], [-6.83, 4.53, 23.25], [-6.06, 1.87, 23.59], [-8.61, 2.62, 24.51], [-1.72, 4.91, 6.74], [-4.01, 0.3, 7.91], [-3.3, 3.0, 7.89], [-4.81, 1.94, 8.65], [-2.44, 4.66, 8.46], [-1.6, 0.95, 9.02], [-0.87, 3.64, 8.99], [-3.21, 4.38, 10.28], [-4.04, 1.69, 10.43], [-1.56, 2.42, 11.56], [-0.8, 5.15, 11.58], [-2.45, 4.13, 12.13], [-4.88, 1.43, 12.18], [-4.09, 3.12, 12.74], [-3.3, 0.46, 12.75], [-0.79, 1.19, 13.93], [-1.65, 3.89, 14.0], [-4.03, 4.62, 15.17], [-3.24, 1.96, 15.19], [-4.88, 0.95, 15.76], [-2.44, 3.65, 15.76], [-1.64, 5.33, 16.34], [-0.85, 2.68, 16.36], [-3.23, 3.4, 17.53], [-4.09, 0.72, 17.6], [-1.59, 1.45, 18.78], [-0.8, 4.18, 18.79], [-2.43, 3.17, 19.34], [-4.88, 0.48, 19.37], [-4.08, 2.17, 19.92], [-3.27, 4.9, 19.92], [-0.75, 0.18, 21.16], [-1.69, 2.73, 21.24], [-4.1, 3.8, 22.13], [-3.5, 1.12, 22.35], [-5.0, 5.38, 23.07], [-2.68, 2.77, 22.88], [-1.87, 4.51, 23.28], [-1.23, 1.55, 23.67], [-3.83, 3.05, 24.49], [-11.49, 4.91, 6.74], [-13.78, 0.3, 7.91], [-13.07, 3.0, 7.89], [-14.57, 1.94, 8.65], [-12.21, 4.66, 8.46], [-11.37, 0.95, 9.02], [-10.64, 3.64, 8.99], [-12.98, 4.38, 10.28], [-13.81, 1.69, 10.43], [-11.33, 2.42, 11.56], [-10.57, 5.15, 11.58], [-12.22, 4.13, 12.13], [-14.65, 1.43, 12.18], [-13.86, 3.12, 12.74], [-13.06, 0.46, 12.75], [-10.56, 1.19, 13.93], [-11.42, 3.89, 14.0], [-13.8, 4.62, 15.17], [-13.01, 1.96, 15.19], [-14.65, 0.95, 15.76], [-12.21, 3.65, 15.76], [-11.41, 5.33, 16.34], [-10.62, 2.68, 16.36], [-13.0, 3.4, 17.53], [-13.86, 0.72, 17.6], [-11.36, 1.45, 18.78], [-10.57, 4.18, 18.79], [-12.21, 3.17, 19.33], [-0.0, 0.47, 19.38], [-13.85, 2.15, 19.94], [-13.06, 4.89, 19.94], [-10.55, 0.24, 21.15], [-11.45, 2.77, 21.17], [-13.93, 3.66, 22.15], [-13.25, 0.99, 22.38], [-14.62, 5.2, 23.22], [-12.43, 2.68, 22.83], [-11.65, 4.43, 23.18], [-10.96, 1.62, 23.66], [-13.53, 2.64, 24.43], [-11.88, 0.02, 44.46], [-8.81, 3.53, 44.46], [-1.59, 0.85, 44.15], [-4.45, 2.71, 44.16], [-13.89, 2.7, 43.98], [-6.8, 0.86, 43.98], [-12.78, 4.27, 43.44], [-7.9, 4.67, 43.45], [-3.02, 4.47, 43.37], [-10.34, 1.77, 43.15], [-0.51, 1.61, 42.98], [-5.53, 1.95, 42.98], [-14.06, 5.33, 42.53], [-6.62, 3.61, 42.53], [-11.53, 3.53, 42.38], [-9.16, 0.02, 42.39], [-1.54, 3.12, 42.33], [-4.49, 0.44, 42.33], [-4.42, 3.18, 41.49], [-1.61, 0.38, 41.48], [-9.02, 2.64, 41.35], [-11.66, 0.91, 41.35], [-6.58, 1.07, 41.05], [-14.11, 2.49, 41.05], [-5.38, 4.67, 40.81], [-0.65, 4.27, 40.81], [-10.34, 4.47, 40.58], [-3.02, 1.78, 40.26], [-7.92, 2.06, 40.07], [-12.77, 1.49, 40.07], [-6.77, 3.81, 39.8], [-13.91, 5.13, 39.8], [-4.27, 5.29, 39.57], [-1.76, 3.65, 39.56], [-8.92, 0.56, 39.4], [-11.77, 3.0, 39.4], [-11.76, 0.32, 38.62], [-8.92, 3.24, 38.63], [-1.73, 0.95, 38.46], [-4.31, 2.61, 38.46], [-13.87, 2.4, 38.18], [-6.81, 1.15, 38.18], [-12.75, 4.17, 37.97], [-7.94, 4.77, 37.97], [-3.02, 4.47, 37.74], [-10.34, 1.78, 37.43], [-0.6, 1.49, 37.19], [-5.43, 2.06, 37.19], [-14.12, 5.1, 36.98], [-6.57, 3.84, 36.98], [-11.63, 3.63, 36.69], [-9.06, 5.31, 36.69], [-1.58, 3.03, 36.55], [-4.46, 0.53, 36.54], [-4.45, 3.22, 35.75], [-1.58, 0.34, 35.75], [-9.05, 2.62, 35.61], [-11.64, 0.94, 35.61], [-6.57, 1.14, 35.31], [-14.12, 2.41, 35.31], [-5.43, 4.75, 35.11], [-0.6, 4.19, 35.11], [-10.34, 4.47, 34.87], [-3.02, 1.78, 34.56], [-7.94, 2.08, 34.33], [-12.75, 1.48, 34.33], [-6.81, 3.85, 34.12], [-13.87, 5.09, 34.12], [-4.31, 5.3, 33.84], [-1.73, 3.64, 33.84], [-8.92, 0.55, 33.67], [-11.77, 3.01, 33.67], [-11.76, 0.32, 32.89], [-8.92, 3.24, 32.9], [-1.73, 0.95, 32.73], [-4.31, 2.61, 32.73], [-13.87, 2.4, 32.45], [-6.81, 1.15, 32.45], [-12.75, 4.17, 32.24], [-7.94, 4.77, 32.24], [-3.02, 4.47, 32.01], [-10.34, 1.78, 31.7], [-0.6, 1.49, 31.46], [-5.43, 2.06, 31.46], [-14.12, 5.1, 31.25], [-6.57, 3.84, 31.25], [-11.63, 3.63, 30.96], [-9.06, 5.31, 30.96], [-1.58, 3.03, 30.82], [-4.46, 0.53, 30.81], [-4.47, 3.2, 30.03], [-1.57, 0.33, 30.04], [-9.07, 2.58, 29.84], [-11.58, 0.95, 29.85], [-6.59, 1.13, 29.57], [-14.14, 2.43, 29.65], [-5.46, 4.74, 29.38], [-0.58, 4.19, 29.36], [-10.3, 4.52, 29.13], [-2.98, 1.75, 28.82], [-7.96, 2.04, 28.57], [-12.69, 1.65, 28.62], [-6.82, 3.8, 28.41], [-13.93, 5.17, 28.32], [-4.33, 5.29, 28.12], [-1.8, 3.66, 28.18], [-8.92, 0.56, 27.78], [-11.8, 3.19, 28.09], [-11.9, 0.56, 27.07], [-8.91, 3.25, 27.14], [-1.76, 0.93, 26.84], [-4.27, 2.51, 27.01], [-13.91, 2.62, 26.94], [-6.76, 1.0, 26.66], [-12.9, 4.39, 26.46], [-7.9, 4.68, 26.35], [-3.09, 4.49, 26.31], [-10.3, 1.83, 25.96], [-0.56, 1.81, 25.82], [-5.39, 1.93, 25.76], [-14.06, 0.01, 25.19], [-6.47, 3.66, 25.67], [-11.53, 3.75, 25.57], [-9.0, 5.29, 25.01], [-1.39, 3.32, 25.46], [-4.55, 0.47, 24.93]], "relaxed_positions_A": [[-6.6, 4.91, 6.74], [-8.9, 0.3, 7.91], [-8.19, 3.0, 7.89], [-9.69, 1.94, 8.65], [-7.33, 4.66, 8.46], [-6.49, 0.95, 9.02], [-5.76, 3.64, 8.99], [-8.09, 4.38, 10.28], [-8.92, 1.69, 10.43], [-6.44, 2.42, 11.56], [-5.68, 5.15, 11.58], [-7.34, 4.13, 12.13], [-9.76, 1.43, 12.18], [-8.97, 3.12, 12.74], [-8.18, 0.46, 12.75], [-5.68, 1.19, 13.93], [-6.54, 3.89, 14.0], [-8.92, 4.62, 15.17], [-8.12, 1.96, 15.19], [-9.77, 0.95, 15.76], [-7.33, 3.65, 15.76], [-6.53, 5.33, 16.34], [-5.74, 2.68, 16.36], [-8.12, 3.4, 17.53], [-8.98, 0.72, 17.6], [-6.47, 1.45, 18.78], [-5.68, 4.18, 18.79], [-7.34, 3.18, 19.33], [-9.78, 0.48, 19.37], [-8.98, 2.17, 19.91], [-8.18, 4.9, 19.93], [-5.67, 0.26, 21.14], [-6.62, 2.92, 21.18], [-9.16, 3.74, 22.15], [-8.4, 1.1, 22.36], [-9.82, 5.32, 23.18], [-7.62, 2.81, 22.83], [-6.81, 4.54, 23.23], [-6.09, 1.86, 23.58], [-8.63, 2.66, 24.48], [-1.72, 4.91, 6.74], [-4.01, 0.3, 7.91], [-3.3, 3.0, 7.89], [-4.81, 1.94, 8.65], [-2.44, 4.66, 8.46], [-1.6, 0.95, 9.02], [-0.87, 3.64, 8.99], [-3.21, 4.38, 10.28], [-4.04, 1.69, 10.43], [-1.56, 2.42, 11.56], [-0.8, 5.15, 11.58], [-2.45, 4.13, 12.13], [-4.88, 1.43, 12.18], [-4.09, 3.12, 12.74], [-3.3, 0.46, 12.75], [-0.79, 1.19, 13.93], [-1.65, 3.89, 14.0], [-4.03, 4.62, 15.17], [-3.24, 1.96, 15.19], [-4.88, 0.95, 15.76], [-2.44, 3.65, 15.76], [-1.64, 5.33, 16.34], [-0.85, 2.68, 16.36], [-3.23, 3.4, 17.53], [-4.09, 0.72, 17.6], [-1.59, 1.45, 18.78], [-0.8, 4.18, 18.79], [-2.43, 3.17, 19.35], [-4.89, 0.48, 19.37], [-4.09, 2.17, 19.9], [-3.28, 4.9, 19.91], [-0.76, 0.17, 21.13], [-1.69, 2.75, 21.23], [-4.11, 3.82, 22.12], [-3.52, 1.13, 22.35], [-4.99, 5.38, 23.11], [-2.68, 2.78, 22.88], [-1.87, 4.51, 23.26], [-1.25, 1.56, 23.64], [-3.84, 3.07, 24.47], [-11.49, 4.91, 6.74], [-13.78, 0.3, 7.91], [-13.07, 3.0, 7.89], [-14.57, 1.94, 8.65], [-12.21, 4.66, 8.46], [-11.37, 0.95, 9.02], [-10.64, 3.64, 8.99], [-12.98, 4.38, 10.28], [-13.81, 1.69, 10.43], [-11.33, 2.42, 11.56], [-10.57, 5.15, 11.58], [-12.22, 4.13, 12.13], [-14.65, 1.43, 12.18], [-13.86, 3.12, 12.74], [-13.06, 0.46, 12.75], [-10.56, 1.19, 13.93], [-11.42, 3.89, 14.0], [-13.8, 4.62, 15.17], [-13.01, 1.96, 15.19], [-14.65, 0.95, 15.76], [-12.21, 3.65, 15.76], [-11.41, 5.33, 16.34], [-10.62, 2.68, 16.36], [-13.0, 3.4, 17.53], [-13.86, 0.72, 17.6], [-11.36, 1.45, 18.78], [-10.57, 4.18, 18.79], [-12.21, 3.17, 19.33], [-0.0, 0.47, 19.38], [-13.86, 2.15, 19.93], [-13.06, 4.89, 19.93], [-10.55, 0.23, 21.13], [-11.45, 2.78, 21.17], [-13.93, 3.69, 22.15], [-13.29, 1.0, 22.39], [-14.62, 5.19, 23.29], [-12.44, 2.68, 22.82], [-11.64, 4.42, 23.19], [-10.98, 1.62, 23.65], [-13.55, 2.64, 24.41], [-11.88, 0.05, 44.46], [-8.8, 3.56, 44.47], [-1.59, 0.87, 44.16], [-4.45, 2.73, 44.16], [-13.89, 2.73, 43.98], [-6.8, 0.88, 43.98], [-12.78, 4.29, 43.45], [-7.9, 4.69, 43.45], [-3.02, 4.49, 43.37], [-10.34, 1.8, 43.16], [-0.51, 1.63, 42.98], [-5.53, 1.97, 42.99], [-14.06, 5.36, 42.53], [-6.62, 3.64, 42.53], [-11.52, 3.56, 42.39], [-9.16, 0.05, 42.39], [-1.54, 3.14, 42.33], [-4.49, 0.47, 42.34], [-4.42, 3.2, 41.49], [-1.61, 0.41, 41.49], [-9.02, 2.67, 41.35], [-11.66, 0.93, 41.35], [-6.58, 1.1, 41.05], [-14.11, 2.52, 41.05], [-5.38, 4.7, 40.81], [-0.65, 4.3, 40.81], [-10.34, 4.49, 40.58], [-3.02, 1.81, 40.27], [-7.92, 2.09, 40.07], [-12.77, 1.52, 40.07], [-6.77, 3.84, 39.8], [-13.91, 5.15, 39.8], [-4.27, 5.32, 39.57], [-1.76, 3.67, 39.57], [-8.92, 0.59, 39.4], [-11.77, 3.02, 39.4], [-11.76, 0.34, 38.63], [-8.92, 3.27, 38.63], [-1.73, 0.98, 38.46], [-4.31, 2.63, 38.46], [-13.87, 2.42, 38.18], [-6.81, 1.18, 38.18], [-12.75, 4.2, 37.97], [-7.94, 4.8, 37.97], [-3.02, 4.5, 37.75], [-10.34, 1.81, 37.43], [-0.6, 1.52, 37.19], [-5.43, 2.09, 37.19], [-14.12, 5.13, 36.99], [-6.57, 3.87, 36.98], [-11.63, 3.66, 36.69], [-9.06, 5.34, 36.69], [-1.58, 3.06, 36.55], [-4.46, 0.55, 36.55], [-4.45, 3.25, 35.76], [-1.58, 0.36, 35.76], [-9.05, 2.64, 35.61], [-11.64, 0.96, 35.61], [-6.57, 1.17, 35.32], [-14.12, 2.44, 35.32], [-5.43, 4.78, 35.11], [-0.6, 4.21, 35.11], [-10.34, 4.5, 34.87], [-3.02, 1.81, 34.56], [-7.94, 2.1, 34.33], [-12.75, 1.5, 34.33], [-6.81, 3.87, 34.12], [-13.87, 5.12, 34.12], [-4.31, 5.33, 33.84], [-1.73, 3.67, 33.84], [-8.92, 0.57, 33.67], [-11.77, 3.04, 33.68], [-11.76, 0.34, 32.9], [-8.92, 3.27, 32.9], [-1.73, 0.98, 32.74], [-4.31, 2.63, 32.74], [-13.87, 2.42, 32.45], [-6.81, 1.18, 32.45], [-12.75, 4.2, 32.24], [-7.94, 4.8, 32.24], [-3.02, 4.5, 32.02], [-10.34, 1.81, 31.7], [-0.6, 1.52, 31.46], [-5.43, 2.09, 31.46], [-14.12, 5.13, 31.26], [-6.57, 3.87, 31.25], [-11.63, 3.66, 30.96], [-9.06, 5.34, 30.97], [-1.58, 3.06, 30.82], [-4.46, 0.55, 30.82], [-4.47, 3.23, 30.01], [-1.57, 0.36, 30.03], [-9.06, 2.6, 29.83], [-11.58, 0.98, 29.83], [-6.59, 1.14, 29.57], [-14.12, 2.47, 29.65], [-5.46, 4.76, 29.39], [-0.57, 4.22, 29.38], [-10.3, 4.54, 29.15], [-2.98, 1.78, 28.83], [-7.94, 2.07, 28.57], [-12.7, 1.67, 28.62], [-6.82, 3.83, 28.4], [-13.92, 5.21, 28.33], [-4.34, 5.32, 28.12], [-1.77, 3.67, 28.18], [-8.91, 0.58, 27.79], [-11.81, 3.22, 28.07], [-11.89, 0.59, 27.05], [-8.91, 3.27, 27.13], [-1.76, 0.95, 26.86], [-4.27, 2.54, 27.02], [-13.92, 2.65, 26.95], [-6.75, 1.02, 26.67], [-12.89, 4.41, 26.48], [-7.89, 4.7, 26.36], [-3.08, 4.51, 26.34], [-10.28, 1.85, 25.97], [-0.56, 1.82, 25.83], [-5.38, 1.96, 25.77], [-14.08, 0.03, 25.2], [-6.48, 3.67, 25.65], [-11.55, 3.74, 25.56], [-8.99, 5.32, 25.02], [-1.4, 3.31, 25.42], [-4.53, 0.49, 24.93]], "largest_force_eV_per_A": 0.139}, "notes_on_the_results": {"warnings": ["ZnPtF₆'s bare levels, and so the dipole, are those of its partly filled plane, and may be far from a real surface's. So may the line-up, where the crystals hardly bond."]}, "run_times": ["structure search with the learned potential PET-MAD and D3 (246 atoms): 1,054 s on 16 vCPUs (AMD EPYC).", "r²SCAN+rVV10 potentials and edges of a bulk crystal in our DFT code, 2 runs (8 to 36 atoms): 7 to 12 s each on 16 vCPUs (AMD EPYC).", "HSE06 band edges of a bulk crystal in our DFT code (8 atoms): 16 s on 16 vCPUs (Intel Xeon).", "HSE06 band edges of a bulk crystal in our DFT code (36 atoms): 21 s on 60 vCPUs (AMD EPYC).", "r²SCAN+rVV10 relaxation of a slab in our DFT code, 3 runs (120 to 246 atoms): 143 to 1,759 s each on 16 vCPUs (Intel Xeon).", "r²SCAN+rVV10 single point of a slab in our DFT code, 3 runs (120 to 246 atoms): 85 to 312 s each on 16 vCPUs (AMD EPYC, Intel Xeon)."]}